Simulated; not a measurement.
{"series": "Local modes of N on a site of C paired with another defect, in 4H-SiC", "what_changes": "the partner, with the pair's charge", "about": "These values are gathered from the members' own records, and the series may have further members that aren't given here. A pair of members is compared in the methods that have both. The methods disagree on it if two put it in opposite orders, each by more than any stated margin, and it's otherwise too close to tell if one is within that margin. Signs are counted likewise. A percentage is null where the mean size is within the margin. Agreement between methods doesn't show that they're right.", "quantities": [{"quantity": "the harmonic wavenumber of the highest local vibrational mode of the defect's light atoms and their neighbours, in cm⁻¹", "methods_and_checks": ["Plane-wave PAW DFT in VASP, by finite displacements, in cells of 64 to 224 sites. Each method relaxes the defect itself, on one fixed lattice. A mode counts as local only outside the host's phonon bands, so a defect with none may still vibrate faster than one whose mode lies in a gap between them. Another method's value is for the mode that is highest in r²SCAN, though it may not be that method's own highest. It's r²SCAN's value times their ratio, which may be from a smaller cell or fewer k-points. A small v is a vacancy. For modes of heavier atoms, r²SCAN passed a check against 45 measured lines in semiconductors, with none in an oxide. It found no mode for one. Its harmonic values of the rest were 2.0% off on average and 9% at worst, and its changes between defects in one host were 8% off, with the right sign in 269 of the 270 that were over 3%. HSE06 was about 2% off, and PBEsol and RPBE 3 to 4% too low."], "members": [{"member": "N_C–v_C(-1)", "note": "In r²SCAN no such mode was found."}, {"member": "N_C–v_C(0)", "note": "In r²SCAN no such mode was found."}, {"member": "N_C–v_Si(-1)", "note": "In r²SCAN no such mode was found."}, {"member": "N_C–v_Si(-2)", "note": "In r²SCAN no such mode was found."}, {"member": "N_C–v_Si(-3)", "note": "In r²SCAN no such mode was found."}, {"member": "C_Si–N_C(-1)", "note": "In r²SCAN no such mode was found."}, {"member": "N_C–N_C(0)", "note": "In r²SCAN it lies in the gap between the host's phonon bands, from 627 to 740 cm⁻¹. The light atom with the largest share is N (52%), which is nearest to Si at 1.83 Å and Si at 1.84 Å.", "r²SCAN": 699.0, "HSE06": 708.0, "RPBE": 692.0}, {"member": "N_C–N_i(+1)", "note": "In r²SCAN it lies 37% above the host's phonon bands. The light atom with the largest share is N (45%), which is nearest to C at 1.39 Å and Si at 1.67 Å.", "r²SCAN": 1309.0, "HSE06": 1343.0, "PBEsol": 1302.0, "RPBE": 1289.0}, {"member": "N_C–N_i(0)", "note": "In r²SCAN it lies 28% above the host's phonon bands. The light atom with the largest share is N (51%), which is nearest to N at 1.41 Å and Si at 1.69 Å.", "r²SCAN": 1227.0, "HSE06": 1279.0, "PBEsol": 1224.0, "RPBE": 1208.0}, {"member": "N_C–O_C(+1)", "note": "In r²SCAN no such mode was found."}, {"member": "F_C–N_C(-1)", "note": "In r²SCAN no such mode was found."}, {"member": "F_C–N_C(0)", "note": "In r²SCAN no such mode was found."}, {"member": "Mg_Si–N_C(-1)", "note": "In r²SCAN it lies in the gap between the host's phonon bands, from 627 to 740 cm⁻¹. The light atom with the largest share is N (55%), which is nearest to Si at 1.82 Å and Si at 1.82 Å.", "r²SCAN": 715.0, "HSE06": 725.0, "PBEsol": 713.0, "RPBE": 714.0}, {"member": "N_C–Si_C(-1)", "note": "In r²SCAN no such mode was found. Its form may be metastable in r²SCAN. It's sensitive to the cell's size."}, {"member": "N_C–P_C(0)", "note": "In r²SCAN it lies in the gap between the host's phonon bands, from 627 to 740 cm⁻¹. The light atom with the largest share is N (44%), which is nearest to Si at 1.82 Å and Si at 1.82 Å.", "r²SCAN": 715.0, "HSE06": 727.0}, {"member": "N_C–S_C(+1)", "note": "In r²SCAN it lies in the gap between the host's phonon bands, from 627 to 740 cm⁻¹. The light atom with the largest share is N (48%), which is nearest to Si at 1.82 Å and Si at 1.82 Å.", "r²SCAN": 714.0, "HSE06": 728.0, "PBEsol": 685.0, "RPBE": 697.0}, {"member": "Cl_C–N_C(+2)", "note": "In r²SCAN no such mode was found."}, {"member": "Cl_C–N_C(0)", "note": "In r²SCAN no such mode was found. Its form may be metastable in r²SCAN."}, {"member": "As_Si–N_C(0)", "note": "In r²SCAN no such mode was found."}], "agreement": {"margin": 10.0, "all methods": {"on_each_member's_sign": {"agree": 6, "disagree": 0}, "on_each_pair's_order": {"agree": 11, "disagree": 0, "too_close_to_tell": 4}}, "HSE06 against r²SCAN": {"on_each_member's_sign": {"agree": 6, "disagree": 0}, "on_each_pair's_order": {"agree": 12, "disagree": 0, "too_close_to_tell": 3}, "mean_difference": 21.8, "mean_absolute_difference_as_percent_of_the_mean_size": 2.4, "mean_absolute_difference_in_changes_between_members_as_percent_of_their_mean_size": 6.3}, "RPBE against r²SCAN": {"on_each_member's_sign": {"agree": 5, "disagree": 0}, "on_each_pair's_order": {"agree": 8, "disagree": 0, "too_close_to_tell": 2}, "mean_difference": -12.8, "mean_absolute_difference_as_percent_of_the_mean_size": 1.4, "mean_absolute_difference_in_changes_between_members_as_percent_of_their_mean_size": 2.9}, "PBEsol against r²SCAN": {"on_each_member's_sign": {"agree": 4, "disagree": 0}, "on_each_pair's_order": {"agree": 5, "disagree": 0, "too_close_to_tell": 1}, "mean_difference": -10.2, "mean_absolute_difference_as_percent_of_the_mean_size": 1.0, "mean_absolute_difference_in_changes_between_members_as_percent_of_their_mean_size": 3.7}}}]}